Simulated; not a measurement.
{"formula": "Na5AuAs2", "space_group": "R-3m", "property": "band gap", "method": {"name": "HSE06, without phonons or spin–orbit coupling, but for the values that name the coupling", "program": "dft", "known_error": "In our tests on 27 semiconductors to which it gave under 1 eV, HSE06 missed the measured gap by 0.2 eV on average."}, "notes": ["HSE06's band edges were sought on its k-mesh, at points where the ground state's bands lie at or near their edges, and where its own levels pointed to a narrower gap. So a place that symmetry doesn't fix is usually taken from those bands, and is only rough.", "The change that spin–orbit coupling makes to the gap is from HSE06 made self-consistent with it.", "In our tests on 16 gaps under 4 eV, HSE06 with the coupling was 0.2 eV narrower than measured on average, and it can be 1 eV narrower in an ionic crystal.", "Coordinates of k are in the reciprocal axes of the conventional cell."], "values": {"band_gap_eV": 0.92, "gap_type": "indirect", "valence_top_at": "zone-boundary point k = (0, 0, 1.5)", "conduction_bottom_at": "near k = (0.49, 0, 0.75)", "least_direct_gap_eV": 1.42, "least_direct_gap_at": "Γ", "band_gap_with_spin_orbit_eV": 0.79, "least_direct_gap_with_spin_orbit_eV": 1.33}, "structure": {"cell": {"a": 5.017, "c": 25.604}, "sites": [["Na", "3a", 0, 0, 0], ["Na", "6c", 0, 0, 0.1231], ["Na", "6c", 0, 0, 0.2817], ["Au", "3b", 0, 0, 0.5], ["As", "6c", 0, 0, 0.4033]], "relaxed_in": "r²SCAN", "starting_structure": "a guess, made by putting other elements into another crystal's structure, and relaxing or resizing it with learned potentials"}, "ground_state": {"method": "r²SCAN", "program": "dft", "energy_above_hull_meV_per_atom": 0, "band_gap_eV": 0.7, "band_gap_with_spin_orbit_eV": 0.56, "magnetic_order": "none"}, "run_times": {"this_property": ["HSE06 single point with band energies, 2 runs (8 atoms): 10 s (25 k-points, bands at 2 k-points) and 27 s (108 k-points, bands at 5 k-points) on 16 vCPUs (Intel Xeon).", "HSE06+SOC single point with band energies (8 atoms, 25 k-points, bands at 2 k-points): 74 s on 16 vCPUs (Intel Xeon).", "Together these used 30 vCPU-minutes."]}}